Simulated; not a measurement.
{"series": "Adsorption of the compounds MMe3 on Si(111), with one OH on each top Si atom", "what_changes": "the central atom M", "about": "These values are gathered from the members' own records, and the series may have further members that aren't given here. A pair of members is compared in the methods that have both. The methods disagree on it if two put it in opposite orders, each by more than any stated margin, and it's otherwise too close to tell if one is within that margin. Signs are counted likewise. A percentage is null where the mean size is within the margin. Agreement between methods doesn't show that they're right.", "quantities": [{"quantity": "adsorption energy, in eV", "methods_and_checks": ["Plane-wave PAW DFT, with one adsorbate in a periodic slab's cell. A learned potential proposed the poses, r²SCAN+rVV10 relaxed the best, and the other functionals took its lowest structure, which they relaxed again on metals and left as it was elsewhere, so another form may be lower in them. Each value is for the lowest structure found in which the adsorbate stays whole, counted from the clean slab and the free adsorbate, and is negative for binding. A member that reacted in every start, or in effect in its lowest structure, is missing. Reactions weren't searched for and no barrier was calculated, so a member with no remark on a lower product may be only metastable too. Members can also differ in their cell, as each one's coverage shows, and unlike surfaces in their slab's thickness and in how fully they're ended."], "members": [{"member": "AlMe3", "note": "0.9 per nm²; Al bonded to the surface's O at 1.96 Å; counted from the monomer, though its vapour can be largely dimers; its class is unchecked against measurements", "r²SCAN+rVV10": -1.17, "rev-vdW-DF2": -1.03, "RPBE-D3": -0.89, "HSE06-D3": -1.15, "ωB97M-V": -1.12}, {"member": "GaMe3", "note": "0.9 per nm²; Ga bonded to the surface's O at 2.20 Å; its class is unchecked against measurements", "r²SCAN+rVV10": -0.77, "rev-vdW-DF2": -0.64, "RPBE-D3": -0.54, "HSE06-D3": -0.75, "ωB97M-V": -0.73}, {"member": "InMe3", "note": "0.9 per nm²; In bonded to the surface's O at 2.43 Å; the search also met a lower product of a reaction, at -1.14 eV in r²SCAN+rVV10; its class is unchecked against measurements", "r²SCAN+rVV10": -0.82, "rev-vdW-DF2": -0.69, "RPBE-D3": -0.61, "HSE06-D3": -0.85, "ωB97M-V": -0.81}], "agreement": {"margin": 0.05, "all methods": {"on_each_member's_sign": {"agree": 3, "disagree": 0}, "on_each_pair's_order": {"agree": 2, "disagree": 0, "too_close_to_tell": 1}}, "rev-vdW-DF2 against r²SCAN+rVV10": {"on_each_member's_sign": {"agree": 3, "disagree": 0}, "on_each_pair's_order": {"agree": 2, "disagree": 0, "too_close_to_tell": 1}, "mean_difference": 0.133, "mean_absolute_difference_as_percent_of_the_mean_size": 14.5, "mean_absolute_difference_in_changes_between_members_as_percent_of_their_mean_size": 2.5}, "RPBE-D3 against r²SCAN+rVV10": {"on_each_member's_sign": {"agree": 3, "disagree": 0}, "on_each_pair's_order": {"agree": 2, "disagree": 0, "too_close_to_tell": 1}, "mean_difference": 0.24, "mean_absolute_difference_as_percent_of_the_mean_size": 26.1, "mean_absolute_difference_in_changes_between_members_as_percent_of_their_mean_size": 17.5}, "HSE06-D3 against r²SCAN+rVV10": {"on_each_member's_sign": {"agree": 3, "disagree": 0}, "on_each_pair's_order": {"agree": 2, "disagree": 0, "too_close_to_tell": 1}, "mean_difference": 0.00333, "mean_absolute_difference_as_percent_of_the_mean_size": 2.5, "mean_absolute_difference_in_changes_between_members_as_percent_of_their_mean_size": 12.5}, "ωB97M-V against r²SCAN+rVV10": {"on_each_member's_sign": {"agree": 3, "disagree": 0}, "on_each_pair's_order": {"agree": 2, "disagree": 0, "too_close_to_tell": 1}, "mean_difference": 0.0333, "mean_absolute_difference_as_percent_of_the_mean_size": 3.6, "mean_absolute_difference_in_changes_between_members_as_percent_of_their_mean_size": 10.0}}}]}